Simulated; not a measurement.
{"series": "Ti clusters on TiN(111), with a full layer of O in the places of the next N", "what_changes": "the number of atoms", "about": "These values are gathered from the members' own records, and the series may have further members that aren't given here. A pair of members is compared in the methods that have both. The methods disagree on it if two put it in opposite orders, each by more than any stated margin, and it's otherwise too close to tell if one is within that margin. Signs are counted likewise. A percentage is null where the mean size is within the margin. Agreement between methods doesn't show that they're right.", "quantities": [{"quantity": "heaped less flat, for the whole cluster (positive if flat is lower), in eV", "methods_and_checks": ["Slab DFT in our DFT code, on the lowest flat and heaped clusters that a search with learned potentials and DFT found. Each semilocal method relaxed those, and any hybrid's or VASP's values are single points. A positive binding is a gain. One that breaks or much stretches a bond of the slab counts as reacted, and is used only where no other was found, or where most clusters react. A cluster is heaped if an atom sits on top of others, or stands over 1.2 Å above one and clearly further from the slab, so an upright one counts. Any other is called flat, and can be tilted, puckered or even three-dimensional. Either may be a saddle. This method missed our own marks against measurements. In r²SCAN+rVV10, dimers' binding on metals had a median error of 47% (0.09 eV; always guessing the measured median gives 34%), too strong in 6 of 14, with the right sign in 10 of 11 changes over 0.1 eV. Lone atoms' binding, nearly all on metals, had a median error of 26% (0.53 eV; always guessing the measured median gives 15%), too strong in 21 of 26, with the right sign in 48 of 62 changes over 0.1 eV. Whether the flat cluster of six is the lower gave the observed wetting in 50 of 59 pairs, and wrongly said 'wets' in 9 and 'does not wet' in 0, while guessing that metals alone are wetted gets 50. No nitride, silica or passivated face was among these. The search can miss a form's lowest cluster, and the slab, its mesh or a sheet's cell can be too small. A search of twice the effort from another seed, on 25 random pairs whose surface mostly stays intact, ended over 0.1 eV lower for 8 of 129 structures and as much higher for 1 (by at most 1.2 eV, or 11% of that one's binding against free atoms). It found 6 forms that the first hadn't, and missed 3. With a denser mesh (and a metal one layer thicker) or a wider sheet, the binding per atom of 12 clusters of four against free atoms moved by at most 0.09 eV (2%). Heaped less flat moved by at most 0.11 eV (10% of its mean size), but for one case whose new search missed the lowest heap, by 2.0 eV."], "members": [{"member": "2 atoms", "r²SCAN+rVV10": 2.94, "RPBE": 2.63, "PBEsol": 3.67}, {"member": "3 atoms", "r²SCAN+rVV10": 1.94, "PBEsol": 2.41}, {"member": "4 atoms", "note": "A reacted structure lies 0.3 eV lower in r²SCAN+rVV10. Its own record lists doubts.", "r²SCAN+rVV10": 0.89, "PBEsol": 1.1}, {"member": "5 atoms", "note": "A reacted structure lies 1.3 eV lower in r²SCAN+rVV10. Its own record lists doubts.", "r²SCAN+rVV10": 0.61, "PBEsol": 0.8}, {"member": "6 atoms", "note": "Its own record lists doubts.", "r²SCAN+rVV10": 0.28, "RPBE": 0.0, "PBEsol": 0.53}], "agreement": {"margin": 0.05, "all methods": {"on_each_member's_sign": {"agree": 4, "disagree": 0, "too_close_to_tell": 1}, "on_each_pair's_order": {"agree": 10, "disagree": 0}}, "PBEsol against r²SCAN+rVV10": {"on_each_member's_sign": {"agree": 5, "disagree": 0}, "on_each_pair's_order": {"agree": 10, "disagree": 0}, "mean_difference": 0.37, "mean_absolute_difference_as_percent_of_the_mean_size": 27.8, "mean_absolute_difference_in_changes_between_members_as_percent_of_their_mean_size": 20.2}, "RPBE against r²SCAN+rVV10": {"on_each_member's_sign": {"agree": 1, "disagree": 0, "too_close_to_tell": 1}, "on_each_pair's_order": {"agree": 1, "disagree": 0}, "mean_difference": -0.295, "mean_absolute_difference_as_percent_of_the_mean_size": 18.3, "mean_absolute_difference_in_changes_between_members_as_percent_of_their_mean_size": 1.1}}}, {"quantity": "binding of the last atom, against a lone adatom, in eV", "methods_and_checks": ["Slab DFT in our DFT code, on the lowest flat and heaped clusters that a search with learned potentials and DFT found. Each semilocal method relaxed those, and any hybrid's or VASP's values are single points. A positive binding is a gain. One that breaks or much stretches a bond of the slab counts as reacted, and is used only where no other was found, or where most clusters react. A cluster is heaped if an atom sits on top of others, or stands over 1.2 Å above one and clearly further from the slab, so an upright one counts. Any other is called flat, and can be tilted, puckered or even three-dimensional. Either may be a saddle. This method missed our own marks against measurements. In r²SCAN+rVV10, dimers' binding on metals had a median error of 47% (0.09 eV; always guessing the measured median gives 34%), too strong in 6 of 14, with the right sign in 10 of 11 changes over 0.1 eV. Lone atoms' binding, nearly all on metals, had a median error of 26% (0.53 eV; always guessing the measured median gives 15%), too strong in 21 of 26, with the right sign in 48 of 62 changes over 0.1 eV. Whether the flat cluster of six is the lower gave the observed wetting in 50 of 59 pairs, and wrongly said 'wets' in 9 and 'does not wet' in 0, while guessing that metals alone are wetted gets 50. No nitride, silica or passivated face was among these. The search can miss a form's lowest cluster, and the slab, its mesh or a sheet's cell can be too small. A search of twice the effort from another seed, on 25 random pairs whose surface mostly stays intact, ended over 0.1 eV lower for 8 of 129 structures and as much higher for 1 (by at most 1.2 eV, or 11% of that one's binding against free atoms). It found 6 forms that the first hadn't, and missed 3. With a denser mesh (and a metal one layer thicker) or a wider sheet, the binding per atom of 12 clusters of four against free atoms moved by at most 0.09 eV (2%). Heaped less flat moved by at most 0.11 eV (10% of its mean size), but for one case whose new search missed the lowest heap, by 2.0 eV."], "members": [{"member": "2 atoms", "r²SCAN+rVV10": -0.96, "RPBE": -1.09, "PBEsol": -1.04}, {"member": "3 atoms", "r²SCAN+rVV10": -0.87, "PBEsol": -0.9}, {"member": "4 atoms", "note": "A reacted structure lies 0.3 eV lower in r²SCAN+rVV10. Its own record lists doubts.", "r²SCAN+rVV10": -0.99, "PBEsol": -1.06}, {"member": "5 atoms", "note": "A reacted structure lies 1.3 eV lower in r²SCAN+rVV10. Its own record lists doubts.", "r²SCAN+rVV10": -1.06, "PBEsol": -1.2}, {"member": "6 atoms", "note": "Its own record lists doubts.", "r²SCAN+rVV10": -0.97, "PBEsol": -0.89}], "agreement": {"margin": 0.05, "all methods": {"on_each_member's_sign": {"agree": 5, "disagree": 0}, "on_each_pair's_order": {"agree": 6, "disagree": 0, "too_close_to_tell": 4}}, "PBEsol against r²SCAN+rVV10": {"on_each_member's_sign": {"agree": 5, "disagree": 0}, "on_each_pair's_order": {"agree": 6, "disagree": 0, "too_close_to_tell": 4}, "mean_difference": -0.048, "mean_absolute_difference_as_percent_of_the_mean_size": 8.2, "mean_absolute_difference_in_changes_between_members_as_percent_of_their_mean_size": 119.5}}}, {"quantity": "energy per atom over the bulk metal, in eV", "methods_and_checks": ["Slab DFT in our DFT code, on the lowest flat and heaped clusters that a search with learned potentials and DFT found. Each semilocal method relaxed those, and any hybrid's or VASP's values are single points. A positive binding is a gain. One that breaks or much stretches a bond of the slab counts as reacted, and is used only where no other was found, or where most clusters react. A cluster is heaped if an atom sits on top of others, or stands over 1.2 Å above one and clearly further from the slab, so an upright one counts. Any other is called flat, and can be tilted, puckered or even three-dimensional. Either may be a saddle. This method missed our own marks against measurements. In r²SCAN+rVV10, dimers' binding on metals had a median error of 47% (0.09 eV; always guessing the measured median gives 34%), too strong in 6 of 14, with the right sign in 10 of 11 changes over 0.1 eV. Lone atoms' binding, nearly all on metals, had a median error of 26% (0.53 eV; always guessing the measured median gives 15%), too strong in 21 of 26, with the right sign in 48 of 62 changes over 0.1 eV. Whether the flat cluster of six is the lower gave the observed wetting in 50 of 59 pairs, and wrongly said 'wets' in 9 and 'does not wet' in 0, while guessing that metals alone are wetted gets 50. No nitride, silica or passivated face was among these. The search can miss a form's lowest cluster, and the slab, its mesh or a sheet's cell can be too small. A search of twice the effort from another seed, on 25 random pairs whose surface mostly stays intact, ended over 0.1 eV lower for 8 of 129 structures and as much higher for 1 (by at most 1.2 eV, or 11% of that one's binding against free atoms). It found 6 forms that the first hadn't, and missed 3. With a denser mesh (and a metal one layer thicker) or a wider sheet, the binding per atom of 12 clusters of four against free atoms moved by at most 0.09 eV (2%). Heaped less flat moved by at most 0.11 eV (10% of its mean size), but for one case whose new search missed the lowest heap, by 2.0 eV."], "members": [{"member": "2 atoms", "r²SCAN+rVV10": 0.1, "RPBE": 0.22, "PBEsol": 0.01}, {"member": "3 atoms", "r²SCAN+rVV10": 0.23, "PBEsol": 0.14}, {"member": "4 atoms", "note": "A reacted structure lies 0.3 eV lower in r²SCAN+rVV10. Its own record lists doubts.", "r²SCAN+rVV10": 0.33, "PBEsol": 0.24}, {"member": "5 atoms", "note": "A reacted structure lies 1.3 eV lower in r²SCAN+rVV10. Its own record lists doubts.", "r²SCAN+rVV10": 0.4, "PBEsol": 0.33}, {"member": "6 atoms", "note": "Its own record lists doubts.", "r²SCAN+rVV10": 0.43, "RPBE": 0.61, "PBEsol": 0.34}], "agreement": {"margin": 0.04, "all methods": {"on_each_member's_sign": {"agree": 4, "disagree": 0, "too_close_to_tell": 1}, "on_each_pair's_order": {"agree": 9, "disagree": 0, "too_close_to_tell": 1}}, "PBEsol against r²SCAN+rVV10": {"on_each_member's_sign": {"agree": 4, "disagree": 0, "too_close_to_tell": 1}, "on_each_pair's_order": {"agree": 9, "disagree": 0, "too_close_to_tell": 1}, "mean_difference": -0.086, "mean_absolute_difference_as_percent_of_the_mean_size": 28.9, "mean_absolute_difference_in_changes_between_members_as_percent_of_their_mean_size": 4.8}, "RPBE against r²SCAN+rVV10": {"on_each_member's_sign": {"agree": 2, "disagree": 0}, "on_each_pair's_order": {"agree": 1, "disagree": 0}, "mean_difference": 0.15, "mean_absolute_difference_as_percent_of_the_mean_size": 56.6, "mean_absolute_difference_in_changes_between_members_as_percent_of_their_mean_size": 18.2}}}]}